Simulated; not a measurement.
{"material": "Fm-3m Al(111) on F-43m BAs(110)", "family": "metals on semiconductors and insulators", "design": {"substrate": "BAs", "film": "Al", "fit": 1}, "method": "One abrupt interface between two stoichiometric slabs in vacuum, at 0 K, with the film strained to the substrate. Indices are on the axes of each space group's standard setting. Each crystal was relaxed beforehand in r²SCAN+rVV10 in VASP. The learned potential PET-MAD ranked its faces and endings, and with D3 chose the arrangement, and but for magnetic metals and some other magnets set the film's thinning and inner displacements and each slab's far face, which DFT holds as they are. r²SCAN+rVV10 in our DFT code (PAW, 480 eV, dipole correction) relaxed up to 6 Å on each side of the interface, and the same atoms of each slab alone, for up to three pairs of endings. The values are those of the pair with the highest work of separation less the cost of its two cuts, which is the potential's less what the bare slabs gain in DFT. Band edges are those of the unstrained bulk crystals in HSE06, plus any spin–orbit shift from r²SCAN in VASP, lined up by the atoms' potentials in each slab's middle, and followed to the interface along any field there.", "check_against_measurements": {"summary": "The barriers were compared with published measurements on 249 pairs, whatever face was measured and with a pair's two barriers related by its measured gap, and were 0.45 eV off for electrons and 0.53 for holes (root mean square), with the largest misses on wide gaps. Their differences between two substrates under one metal beat predicting none, though for electrons only narrowly without the gaps of over 5 eV, but those between two metals on one substrate didn't: they were 0.44 eV off against 0.38, though 70% of those measured at 0.2 eV or more had the right sign. The works were compared with those of 62 pairs, mostly from liquid drops on ceramics or glass and then raised by 28% (the median by which the solid metals' calculated surface energies exceed their liquids' measured surface tensions), and were 0.76 J/m² too high on average, most of all on nitrides, SiC and diamond, and their differences were worse than predicting none (1.04 against 0.54 J/m²). The dipole is unchecked. Where two metals' barriers were calculated to differ by 0.65 eV or more, the measured difference was typically a third of that, so a ranking of metals is the calculation's, and may not hold in real contacts. The 25 electron barriers that were calculated at 0.6 eV or less, with 1.5 eV or more for holes, were 0.5 eV too low on average. About a fifth of the library was added after this comparison: most of its magnets, ordered alloys and semimetals, every crystal of over 24 atoms, and those with Pr, Nd or a noble gas. Eleven electron barriers with those metals, seven of them Cr's, were then 0.77 eV off, or 0.43 without Cr on BN, which was 2.2 eV too low. Three more were stopped unfinished.", "properties": {"electron barrier": {"bar": "missed, with an error in a change of substrate of 0.63 eV, against a bar of 0.40 and 1.31 for predicting no change", "least_change_taken_as_resolved": "0.65 eV"}, "hole barrier": {"bar": "missed, with an error in a change of substrate of 0.80 eV, against a bar of 0.40 and 1.71 for predicting no change", "least_change_taken_as_resolved": "0.8 eV"}}, "failed": {"a barrier's change between two metals on one substrate": "an error of 0.44 eV, against a bar of 0.40 and 0.38 for predicting no change", "work of separation": "an error in a change of 1.04 J/m², against a bar of 0.45 and 0.54 for predicting no change"}}, "known_limit": "Against measurements of liquid metals on crystals with a gap, this method's works of separation did worse than predicting no change. They are those of ideal, clean faces, and can be many times the measured ones, above all on diamond, SiC and nitrides. Our DFT code often warns that a k-mesh, which is shifted off Γ, lacks the crystal's symmetry. For 107 bulk crystals with that warning, the HSE06 gaps were within 0.1 eV of VASP's. Its effect on the slabs is untested.", "warnings": ["Nothing tests how far the two crystals would react in time, or whether this interface could be grown. Other faces, endings or oxygen contents can give very different values."], "caution": "Some of these results are doubtful; see the notes after them.", "substrate": {"formula": "BAs", "space_group": "F-43m", "lattice_lengths_A": [4.78, 4.78, 4.78], "face": "(110)", "cells_in_the_ending": 1, "outer_planes_before_relaxing": "BAs, BAs at 1.7 Å", "on_the_relaxed_bare_face": "each element's outermost atom lies at a depth of 0.0 Å for As and 0.5 Å for B", "hse06_gap_eV": 1.75, "r2scan_rvv10_gap_without_spin_orbit_coupling_eV": 1.34, "spin_orbit_coupling_included": true, "bare_ionisation_energy_eV": 5.45, "bare_electron_affinity_eV": 3.69}, "film": {"formula": "Al", "space_group": "Fm-3m", "lattice_lengths_A": [3.978, 3.978, 3.978], "face": "(111)", "cells_in_the_ending": 1, "outer_planes_before_relaxing": "Al, Al at 2.3 Å", "note": "The lattice lengths are the unstrained crystal's, and the bare levels the strained film's.", "bare_work_function_eV": 4.07}, "fit": "12 cells of Al(111) on 5 of BAs(110), with [01-1] along [1-11], in 80.8 Å² and 212 atoms; the film is strained by +0.1% and −1.9% in the plane and +0.9% along its normal", "values": {"electron_barrier_eV": 1.32, "hole_barrier_eV": 0.43, "work_of_separation_J_per_m2": 1.29, "shortest_distance_across_A": 2.24, "interface_dipole_eV": -0.94}, "standard_errors": {}, "definitions": {"electron_barrier_eV": "The substrate's conduction edge less the Fermi level.", "hole_barrier_eV": "The Fermi level less the substrate's valence edge.", "work_of_separation_J_per_m2": "The energy to part the interface into two relaxed slabs, with the film still strained.", "shortest_distance_across_A": "The shortest distance between an atom of the substrate and one of the film.", "interface_dipole_eV": "How far joining raises the film's levels against the substrate's, from where a common vacuum level puts them."}, "search": ["the learned potential PET-MAD, with D3's dispersion, relaxed 32 placings, and has a work of separation of 1.56 J/m² for this one", "BAs ends, before relaxing and in one cell of its face, in BAs, BAs at 1.7 Å"], "other_endings": [], "bonding": "shortest distance across 2.24 Å (Al–B, the film's atom first); contacts within 1.17 times their covalent radii and 0.7 Å of both atoms' shortest: Al–B 5.0 per nm² at 2.24–2.33 Å, Al–As 7.4 per nm² at 2.47–2.68 Å", "structure": {"cell_A": [[-6.761, 4.78, 0.0], [-3.38, -9.561, 0.0], [0.0, 0.0, 50.4]], "symbols": "B As B As B As B As B As B As B As B As B As B As B As B As B As B As B As B As B As B As B As B As B As B As B As B As B As B As B As B As B As B As B As B As B As B As B As B As B As B As B As B As B As B As B As B As B As B As B As B As B As B As B As B As B As B As B As B As B As B As B As B As B As B As B As B As B As B As B As B As B As B As Al Al Al Al Al Al Al Al Al Al Al Al Al Al Al Al Al Al Al Al Al Al Al Al Al Al Al Al Al Al Al Al Al Al Al Al Al Al Al Al Al Al Al Al Al Al Al Al Al Al Al Al Al Al Al Al Al Al Al Al Al Al Al Al Al Al Al Al Al Al Al Al", "substrate_atoms": 140, "positions_from_the_learned_potential_A": [[-5.07, -2.66, 7.79], [-6.76, -3.66, 7.26], [-6.76, -0.0, 9.09], [-5.07, -1.17, 9.1], [-5.07, -2.4, 10.81], [-6.76, -3.59, 10.79], [-6.76, -4.78, 12.48], [-5.07, -1.2, 12.48], [-5.07, -2.39, 14.17], [-6.76, -3.59, 14.17], [-6.76, -4.78, 15.86], [-5.07, -1.2, 15.86], [-5.07, -2.39, 17.55], [-6.76, -3.59, 17.55], [-6.76, -0.0, 19.24], [-5.07, -1.2, 19.24], [-5.07, -2.39, 20.93], [-6.76, -3.59, 20.93], [-6.76, -4.78, 22.62], [-5.07, -1.2, 22.62], [-5.07, -2.39, 24.31], [-6.76, -3.59, 24.31], [-6.76, -4.79, 26.0], [-5.07, -1.2, 25.99], [-5.08, -2.41, 27.66], [-6.77, -3.58, 27.7], [-6.74, -4.75, 29.39], [-5.09, -1.15, 29.28], [-5.07, 2.12, 7.79], [-6.76, 1.12, 7.26], [-6.76, 4.78, 9.09], [-8.45, -5.95, 9.1], [-5.07, 2.38, 10.81], [-6.76, 1.19, 10.79], [-6.76, -0.0, 12.48], [-5.07, 3.59, 12.48], [-5.07, 2.39, 14.17], [-6.76, 1.2, 14.17], [-6.76, -0.0, 15.86], [-5.07, 3.59, 15.86], [-5.07, 2.39, 17.55], [-6.76, 1.2, 17.55], [-6.76, 4.78, 19.24], [-5.07, 3.59, 19.24], [-5.07, 2.39, 20.93], [-6.76, 1.2, 20.93], [-6.76, -0.0, 22.62], [-5.07, 3.59, 22.62], [-5.07, 2.39, 24.31], [-6.76, 1.2, 24.31], [-6.76, -0.01, 26.0], [-8.45, -5.97, 25.98], [-5.06, 2.37, 27.63], [-6.77, 1.21, 27.68], [-6.79, 0.02, 29.33], [-5.08, 3.56, 29.32], [-1.69, -2.66, 7.79], [-3.38, -3.66, 7.26], [-3.38, -0.0, 9.09], [-1.69, -1.17, 9.1], [-1.69, -2.4, 10.81], [-3.38, -3.59, 10.79], [-3.38, -4.78, 12.48], [-1.69, -1.2, 12.48], [-1.69, -2.39, 14.17], [-3.38, -3.59, 14.17], [-3.38, -4.78, 15.86], [-1.69, -1.2, 15.86], [-1.69, -2.39, 17.55], [-3.38, -3.59, 17.55], [-3.38, -0.0, 19.24], [-1.69, -1.2, 19.24], [-1.69, -2.39, 20.93], [-3.38, -3.59, 20.93], [-3.38, -4.78, 22.62], [-1.69, -1.2, 22.62], [-1.69, -2.39, 24.31], [-3.38, -3.59, 24.31], [-3.38, -4.79, 26.0], [-1.7, -1.19, 25.98], [-1.69, -2.41, 27.63], [-3.38, -3.59, 27.7], [-3.35, -4.76, 29.43], [-1.71, -1.23, 29.32], [-5.07, -7.44, 7.79], [-3.38, 1.12, 7.26], [-6.76, -4.79, 9.09], [-5.07, -5.95, 9.1], [-5.07, -7.18, 10.81], [-3.38, 1.19, 10.79], [-3.38, -0.0, 12.48], [-5.07, -5.98, 12.48], [-5.07, -7.17, 14.17], [-3.38, 1.2, 14.17], [-3.38, -0.0, 15.86], [-5.07, -5.98, 15.86], [-5.07, -7.17, 17.55], [-3.38, 1.2, 17.55], [-6.76, -4.78, 19.24], [-5.07, -5.98, 19.24], [-5.07, -7.17, 20.93], [-3.38, 1.2, 20.93], [-3.38, -0.0, 22.62], [-5.07, -5.98, 22.62], [-5.07, -7.17, 24.31], [-3.38, 1.2, 24.31], [-3.38, -0.0, 26.0], [-5.07, -5.97, 25.99], [-5.05, -7.19, 27.64], [-3.37, 1.21, 27.69], [-3.39, -0.0, 29.34], [-5.09, -5.99, 29.33], [-8.45, -2.66, 7.79], [-3.38, -8.44, 7.26], [-3.38, -4.79, 9.09], [-8.45, -1.17, 9.1], [-8.45, -2.4, 10.81], [-3.38, -8.37, 10.79], [0.0, 0.0, 12.48], [-8.45, -1.2, 12.48], [-8.45, -2.39, 14.17], [-3.38, -8.37, 14.17], [0.0, 0.0, 15.86], [-8.45, -1.2, 15.86], [-8.45, -2.39, 17.55], [-3.38, -8.37, 17.55], [-3.38, -4.78, 19.24], [-8.45, -1.2, 19.24], [-8.45, -2.39, 20.93], [-3.38, -8.37, 20.93], [0.0, 0.0, 22.62], [-8.45, -1.2, 22.62], [-8.45, -2.39, 24.31], [-3.38, -8.37, 24.31], [-6.76, 4.77, 25.99], [-8.45, -1.19, 25.98], [-8.46, -2.42, 27.63], [-3.38, -8.38, 27.69], [-3.4, -9.53, 29.4], [-8.43, -1.25, 29.31], [-4.71, -2.65, 43.14], [-3.78, -1.32, 40.81], [-3.13, -2.79, 38.5], [-4.73, -2.66, 36.18], [-3.76, -1.34, 33.85], [-3.16, -3.13, 31.2], [-4.43, 0.14, 43.14], [-3.5, 1.47, 40.81], [-2.85, -0.0, 38.5], [-4.45, 0.13, 36.18], [-3.54, 1.45, 33.9], [-3.01, 0.14, 31.53], [-4.15, 2.93, 43.14], [-6.6, -5.31, 40.81], [-5.95, -6.77, 38.5], [-4.17, 2.92, 36.18], [-6.6, -5.3, 33.88], [-5.88, -6.83, 31.65], [-7.25, -3.85, 43.14], [-6.31, -2.52, 40.81], [-5.67, -3.99, 38.5], [-7.26, -3.85, 36.18], [-6.34, -2.57, 33.93], [-5.84, -4.06, 31.41], [-6.97, -1.06, 43.14], [-6.03, 0.27, 40.81], [-5.39, -1.2, 38.5], [-6.98, -1.06, 36.18], [-6.03, 0.25, 33.83], [-5.31, -1.48, 31.7], [-6.68, 1.73, 43.14], [-5.75, 3.06, 40.81], [-5.11, 1.59, 38.5], [-6.7, 1.72, 36.18], [-5.76, 3.04, 33.89], [-5.12, 1.82, 31.35], [-6.4, 4.52, 43.14], [-8.85, -3.71, 40.81], [-8.2, -5.18, 38.5], [-6.42, 4.51, 36.18], [-8.91, -3.7, 33.91], [-8.24, -5.11, 31.73], [-2.74, -7.03, 43.14], [-8.57, -0.93, 40.81], [-7.92, -2.39, 38.5], [-2.76, -7.04, 36.18], [-8.57, -0.93, 33.82], [-7.97, -2.38, 31.56], [-2.46, -4.24, 43.14], [-1.52, -2.92, 40.81], [-7.64, 0.4, 38.5], [-2.48, -4.25, 36.18], [-1.56, -2.96, 33.87], [-7.39, 0.44, 31.47], [-2.18, -1.46, 43.14], [-1.24, -0.13, 40.81], [-0.6, -1.6, 38.5], [-2.19, -1.46, 36.18], [-1.27, -0.13, 33.82], [-0.77, -1.66, 31.66], [-1.9, 1.33, 43.14], [-4.34, -6.9, 40.81], [-3.7, -8.37, 38.5], [-1.91, 1.33, 36.18], [-4.37, -6.91, 33.91], [-3.71, -8.46, 31.37], [-4.99, -5.44, 43.14], [-4.06, -4.11, 40.81], [-3.41, -5.58, 38.5], [-5.01, -5.45, 36.18], [-4.06, -4.11, 33.78], [-3.44, -5.68, 31.59]], "relaxed_positions_A": [[-5.07, -2.66, 7.79], [-6.76, -3.66, 7.26], [-6.76, -0.0, 9.09], [-5.07, -1.17, 9.1], [-5.07, -2.4, 10.81], [-6.76, -3.59, 10.79], [-6.76, -4.78, 12.48], [-5.07, -1.2, 12.48], [-5.07, -2.39, 14.17], [-6.76, -3.59, 14.17], [-6.76, -4.78, 15.86], [-5.07, -1.2, 15.86], [-5.07, -2.39, 17.55], [-6.76, -3.59, 17.55], [-6.76, 0.0, 19.24], [-5.07, -1.2, 19.24], [-5.07, -2.39, 20.93], [-6.76, -3.59, 20.93], [-6.76, -4.78, 22.62], [-5.07, -1.2, 22.62], [-5.07, -2.39, 24.31], [-6.76, -3.59, 24.31], [-6.76, -4.78, 26.01], [-5.07, -1.2, 26.0], [-5.07, -2.41, 27.67], [-6.76, -3.58, 27.71], [-6.73, -4.73, 29.41], [-5.09, -1.15, 29.3], [-5.07, 2.12, 7.79], [-6.76, 1.12, 7.26], [-6.76, 4.78, 9.09], [-8.45, -5.95, 9.1], [-5.07, 2.38, 10.81], [-6.76, 1.19, 10.79], [-6.76, 0.0, 12.48], [-5.07, 3.59, 12.48], [-5.07, 2.39, 14.17], [-6.76, 1.2, 14.17], [-6.76, 0.0, 15.86], [-5.07, 3.59, 15.86], [-5.07, 2.39, 17.55], [-6.76, 1.2, 17.55], [-6.76, 4.78, 19.24], [-5.07, 3.59, 19.24], [-5.07, 2.39, 20.93], [-6.76, 1.2, 20.93], [-6.76, 0.0, 22.62], [-5.07, 3.59, 22.62], [-5.07, 2.39, 24.31], [-6.76, 1.2, 24.31], [-6.76, 0.0, 26.0], [-8.45, -5.97, 25.98], [-5.06, 2.39, 27.64], [-6.76, 1.22, 27.69], [-6.78, 0.03, 29.35], [-5.06, 3.6, 29.32], [-1.69, -2.66, 7.79], [-3.38, -3.66, 7.26], [-3.38, -0.0, 9.09], [-1.69, -1.17, 9.1], [-1.69, -2.4, 10.81], [-3.38, -3.59, 10.79], [-3.38, -4.78, 12.48], [-1.69, -1.2, 12.48], [-1.69, -2.39, 14.17], [-3.38, -3.59, 14.17], [-3.38, -4.78, 15.86], [-1.69, -1.2, 15.86], [-1.69, -2.39, 17.55], [-3.38, -3.59, 17.55], [-3.38, 0.0, 19.24], [-1.69, -1.2, 19.24], [-1.69, -2.39, 20.93], [-3.38, -3.59, 20.93], [-3.38, -4.78, 22.62], [-1.69, -1.2, 22.62], [-1.69, -2.39, 24.31], [-3.38, -3.59, 24.31], [-3.38, -4.78, 26.01], [-1.7, -1.19, 25.99], [-1.69, -2.41, 27.65], [-3.38, -3.6, 27.72], [-3.34, -4.76, 29.46], [-1.7, -1.2, 29.33], [-5.07, -7.44, 7.79], [-3.38, 1.12, 7.26], [-6.76, -4.79, 9.09], [-5.07, -5.95, 9.1], [-5.07, -7.18, 10.81], [-3.38, 1.19, 10.79], [-3.38, 0.0, 12.48], [-5.07, -5.98, 12.48], [-5.07, -7.17, 14.17], [-3.38, 1.2, 14.17], [-3.38, 0.0, 15.86], [-5.07, -5.98, 15.86], [-5.07, -7.17, 17.55], [-3.38, 1.2, 17.55], [-6.76, -4.78, 19.24], [-5.07, -5.98, 19.24], [-5.07, -7.17, 20.93], [-3.38, 1.2, 20.93], [-3.38, 0.0, 22.62], [-5.07, -5.98, 22.62], [-5.07, -7.17, 24.31], [-3.38, 1.2, 24.31], [-3.38, 0.0, 26.01], [-5.07, -5.97, 25.99], [-5.06, -7.18, 27.65], [-3.37, 1.21, 27.71], [-3.39, 0.01, 29.37], [-5.08, -5.99, 29.35], [-8.45, -2.66, 7.79], [-3.38, -8.44, 7.26], [-3.38, -4.79, 9.09], [-8.45, -1.17, 9.1], [-8.45, -2.4, 10.81], [-3.38, -8.37, 10.79], [0.0, 0.0, 12.48], [-8.45, -1.2, 12.48], [-8.45, -2.39, 14.17], [-3.38, -8.37, 14.17], [0.0, 0.0, 15.86], [-8.45, -1.2, 15.86], [-8.45, -2.39, 17.55], [-3.38, -8.37, 17.55], [-3.38, -4.78, 19.24], [-8.45, -1.2, 19.24], [-8.45, -2.39, 20.93], [-3.38, -8.37, 20.93], [0.0, 0.0, 22.62], [-8.45, -1.2, 22.62], [-8.45, -2.39, 24.31], [-3.38, -8.37, 24.31], [-6.76, 4.77, 26.0], [-8.45, -1.19, 25.99], [-8.45, -2.41, 27.64], [-3.38, -8.37, 27.69], [-3.39, -9.52, 29.4], [-8.41, -1.24, 29.32], [-4.76, -2.7, 43.21], [-3.83, -1.37, 40.88], [-3.18, -2.84, 38.57], [-4.78, -2.7, 36.25], [-3.78, -1.35, 33.92], [-3.16, -3.11, 31.23], [-4.48, 0.09, 43.21], [-3.55, 1.42, 40.88], [-2.9, -0.05, 38.57], [-4.5, 0.09, 36.25], [-3.55, 1.43, 33.95], [-2.99, 0.13, 31.57], [-4.2, 2.88, 43.21], [-6.64, -5.35, 40.88], [-6.0, -6.82, 38.57], [-4.22, 2.87, 36.25], [-6.61, -5.31, 33.96], [-5.88, -6.82, 31.69], [-7.3, -3.89, 43.21], [-6.36, -2.56, 40.88], [-5.72, -4.03, 38.57], [-7.31, -3.9, 36.25], [-6.36, -2.59, 33.98], [-5.84, -4.03, 31.45], [-7.01, -1.1, 43.21], [-6.08, 0.22, 40.88], [-5.44, -1.24, 38.57], [-7.03, -1.11, 36.25], [-6.05, 0.23, 33.9], [-5.33, -1.44, 31.74], [-6.73, 1.69, 43.21], [-5.8, 3.01, 40.88], [-5.15, 1.55, 38.57], [-6.75, 1.68, 36.25], [-5.77, 3.04, 33.96], [-5.11, 1.8, 31.32], [-6.45, 4.47, 43.21], [-8.9, -3.76, 40.88], [-8.25, -5.23, 38.57], [-6.47, 4.47, 36.25], [-8.92, -3.74, 34.0], [-8.22, -5.13, 31.81], [-2.79, -7.08, 43.21], [-8.62, -0.97, 40.88], [-7.97, -2.44, 38.57], [-2.81, -7.08, 36.25], [-8.58, -0.96, 33.91], [-8.0, -2.38, 31.59], [-2.51, -4.29, 43.21], [-1.57, -2.96, 40.88], [-7.69, 0.35, 38.57], [-2.52, -4.3, 36.25], [-1.58, -2.99, 33.91], [-7.4, 0.46, 31.49], [-2.23, -1.5, 43.21], [-1.29, -0.17, 40.88], [-0.65, -1.64, 38.57], [-2.24, -1.51, 36.25], [-1.27, -0.16, 33.91], [-0.74, -1.67, 31.7], [-1.94, 1.29, 43.21], [-4.39, -6.95, 40.88], [-3.75, -8.41, 38.57], [-1.96, 1.28, 36.25], [-4.38, -6.94, 33.98], [-3.71, -8.45, 31.36], [-5.04, -5.48, 43.21], [-4.11, -4.16, 40.88], [-3.46, -5.62, 38.57], [-5.06, -5.49, 36.25], [-4.08, -4.15, 33.87], [-3.44, -5.66, 31.69]], "largest_force_eV_per_A": 0.015}, "notes_on_the_results": {"warnings": ["Alone, the slab of BAs has states deep in its gap, as a face that isn't fully reconstructed does. Its bare levels, the dipole and the work may therefore be far from a real surface's, and so may the line-up where the crystals hardly bond."]}, "run_times": ["structure search with the learned potential PET-MAD and D3 (212 atoms): 439 s on 16 vCPUs (AMD EPYC).", "r²SCAN+rVV10 potentials and edges of a bulk crystal in our DFT code (2 atoms): 4 s on 16 vCPUs (AMD EPYC).", "HSE06 band edges of a bulk crystal in our DFT code (2 atoms): 8 s on 16 vCPUs (Intel Xeon).", "r²SCAN+rVV10 relaxation of a slab in our DFT code, 3 runs (72 to 212 atoms): 23 to 246 s each on 16 vCPUs (AMD EPYC).", "r²SCAN+rVV10 single point of a slab in our DFT code, 3 runs (72 to 212 atoms): 30 to 267 s each on 16 vCPUs (AMD EPYC)."]}